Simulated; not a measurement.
{"property": "nucleation of a metal on a surface: a small cluster, flat against heaped", "metal": "Sb", "atoms": 6, "substrate": "Si(111), with one CH₃ on each top Si atom", "series": ["Sb clusters on Si(111), with one CH₃ on each top Si atom, by the number of atoms", "Clusters of 6 atoms on Si(111), with one CH₃ on each top Si atom, by the metal", "Clusters of 6 Sb atoms, by the substrate"], "slab": "The slab was cut from the bulk crystal, with 3 bilayers and an H-capped back. The lowest bilayer and its H are held. Its cell has 99 atoms. A cluster on top may be only metastable, and bindings can't be compared between metals here.", "method": "Plane-wave PAW DFT, with a dipole correction, a 2×2 k-mesh and 0.03 eV of Gaussian smearing, from which the energies are extrapolated to none. r²SCAN+rVV10 (cutoff 510 eV) chose the structures. PBEsol (510 eV) and rev-vdW-DF2 (510 eV) relaxed those again wherever they give a value, with no wider search. All are on r²SCAN+rVV10's lattice. HSE06+D3(BJ) (510 eV) gives single points on r²SCAN+rVV10's structures. In the DFT code each final energy had a search for lower electronic states with collinear spins, which doesn't try every magnetic order. There is no spin–orbit, zero-point or thermal term, and no vibrations were calculated. The free atom is in each method's lowest state, which needn't be the real atom's.", "search": "The learned potentials PET-MAD-S v1.6.0 and PET-OMat-S v1.0.0 (with D3) and a third one relaxed 510 random, grown and altered starts, and any that split or came within 4.3 Å of its periodic image was dropped. r²SCAN+rVV10 at 450 eV on a 1×1 k-mesh shifted off Γ began to relax 20 of their low structures, and went on with 8, of which 4 had the full settings. A potential also chose some of the relaxations' steps, but every structure here ends on DFT's own forces (at most 0.06 eV/Å, or 0.08 in the other relaxed methods).", "definitions": "A cluster is heaped if an atom sits on top of others, or stands over 1.2 Å above one and clearly further from the slab, so an upright one counts. Any other is called flat, and can be tilted, puckered or even three-dimensional. Either may be a saddle. One under which a bond of the slab has parted counts apart, as reacted. Reactions, alloying and defects weren't searched for. But for their difference, the energies are of the lower of flat and heaped, and a positive binding is a gain.", "known_errors": "This method missed our own marks against measurements. In r²SCAN+rVV10, dimers' binding on metals had a median error of 47% (0.09 eV; always guessing the measured median gives 34%), too strong in 6 of 14, with the right sign in 10 of 11 changes over 0.1 eV. Lone atoms' binding, nearly all on metals, had a median error of 26% (0.53 eV; always guessing the measured median gives 15%), too strong in 21 of 26, with the right sign in 48 of 62 changes over 0.1 eV. Whether the flat cluster of six is the lower gave the observed wetting in 50 of 59 pairs, and wrongly said 'wets' in 9 and 'does not wet' in 0, while guessing that metals alone are wetted gets 50. No nitride, silica or passivated face was among these. A search of twice the effort from another seed, on 25 random pairs of this sort, ended over 0.1 eV lower for 8 of 129 structures and as much higher for 1 (by at most 1.2 eV, or 11% of that one's binding against free atoms). It found 6 forms that the first hadn't, and missed 3. With a denser mesh (and a metal one layer thicker) or a wider sheet, the binding per atom of 12 clusters of four against free atoms moved by at most 0.09 eV (2%). Heaped less flat moved by at most 0.11 eV (10% of its mean size), but for one case whose new search missed the lowest heap, by 2.0 eV.", "doubts": ["Some of these results are doubtful; see the notes after them."], "energies_eV": {"heaped less flat, for the whole cluster (positive if flat is lower)": {"r²SCAN+rVV10": -1.95, "PBEsol": -2.3, "rev-vdW-DF2": -1.94, "HSE06+D3(BJ)": -2.09}, "binding per atom, against lone adatoms": {"r²SCAN+rVV10": 2.17, "PBEsol": 2.56, "rev-vdW-DF2": 2.32, "HSE06+D3(BJ)": 2.2}, "binding of the last atom, against a lone adatom": {"r²SCAN+rVV10": 2.68, "PBEsol": 3.17, "rev-vdW-DF2": 2.85}, "binding per atom, against free atoms": {"r²SCAN+rVV10": 2.32, "PBEsol": 2.61, "rev-vdW-DF2": 2.47, "HSE06+D3(BJ)": 2.41}, "binding against two clusters, of 4 and 2 atoms": {"r²SCAN+rVV10": 1.36, "PBEsol": 1.48, "rev-vdW-DF2": 1.2, "HSE06+D3(BJ)": 1.61}, "binding against two clusters, of 3 and 3 atoms": {"r²SCAN+rVV10": 2.75, "PBEsol": 3.16, "rev-vdW-DF2": 2.76}}, "agreement_on_the_sign": {"heaped less flat, for the whole cluster (positive if flat is lower)": "all 4 methods agree", "binding per atom, against lone adatoms": "all 4 methods agree"}, "structures_in_r²SCAN+rVV10": {"surface_cell_ang": [[11.53, 0.0], [-5.77, 9.99]], "flat": {"shape": "planar", "raised_atoms": 0, "distances_between_neighbours_ang": [2.68, 2.68, 2.71, 2.71, 2.72, 2.73], "each_atom's_nearest_in_the_slab_ang": ["H 3.54", "H 3.43", "H 3.58", "H 3.33", "H 3.48", "H 3.54"], "heights_over_the_clean_slab's_highest_atom_but_H_ang": [3.7, 3.68, 3.72, 3.65, 3.74, 3.75], "largest_move_of_a_slab_atom_but_H_ang": 0.01, "bader_charge_e": 0.01, "atoms'_Hirshfeld_moments_muB": [0.0, 0.1, 0.0, 1.6, 0.0, 0.1], "moment_of_the_cell_muB": 1.9, "work_function_eV": 4.35, "binding_within_the_cluster_lifted_off_and_frozen_eV": 11.19, "binding_of_that_frozen_cluster_to_the_slab_eV": 0.77, "distance_to_its_periodic_image_ang": 4.8, "atoms_from_its_middle_ang": ["Sb -2.83 0.70 -0.01", "Sb -0.63 2.25 -0.03", "Sb 1.26 0.31 0.01", "Sb 3.91 0.97 -0.06", "Sb -2.18 -1.94 0.03", "Sb 0.48 -2.29 0.05"], "nearest_slab_atoms_ang": ["H 3.59 0.42 -3.33", "H 0.26 2.69 -3.31", "H -2.15 -2.91 -3.31", "H -0.04 -1.33 -3.32", "H -4.08 0.42 -3.31", "H -1.96 1.99 -3.32", "H 2.18 -0.63 -3.32", "H 1.68 -2.90 -3.31", "H -1.66 -0.63 -3.31", "H -0.24 0.42 -3.32", "H 4.10 2.69 -3.31", "H 0.26 -3.95 -3.31", "H 1.88 1.98 -3.31", "H -3.89 -1.33 -3.30"]}, "heaped": {"shape": "three-dimensional", "raised_atoms": 2, "distances_between_neighbours_ang": [2.85, 2.85, 2.86, 2.86, 2.86, 2.86, 2.89, 2.9, 2.9], "each_atom's_nearest_in_the_slab_ang": ["H 5.67", "H 3.38", "H 3.28", "H 5.71", "H 3.16, H 3.59", "H 3.18"], "heights_over_the_clean_slab's_highest_atom_but_H_ang": [5.97, 3.5, 3.5, 5.97, 3.48, 3.48], "largest_move_of_a_slab_atom_but_H_ang": 0.02, "bader_charge_e": 0.04, "atoms'_Hirshfeld_moments_muB": [0.0, 0.0, 0.0, 0.0, 0.0, 0.0], "moment_of_the_cell_muB": 0.0, "highest_filled_and_lowest_empty_level_on_the_mesh_from_the_vacuum_eV": [-4.1, -3.47], "binding_within_the_cluster_lifted_off_and_frozen_eV": 13.29, "binding_of_that_frozen_cluster_to_the_slab_eV": 0.61, "distance_to_its_periodic_image_ang": 7.7, "atoms_from_its_middle_ang": ["Sb -0.02 -1.45 1.65", "Sb 1.42 -1.46 -0.82", "Sb 1.44 1.44 -0.82", "Sb 0.00 1.45 1.65", "Sb -1.41 1.46 -0.83", "Sb -1.44 -1.44 -0.84"], "nearest_slab_atoms_ang": ["H -1.49 0.95 -3.95", "H -1.29 -0.80 -3.95", "H 2.33 0.96 -3.94", "H 2.54 -0.80 -3.94", "H 0.41 -2.39 -3.93", "H 0.60 2.52 -3.93", "H 0.91 -0.11 -3.94", "H -1.01 3.24 -3.93"]}}, "states_in_HSE06+D3(BJ)": {"flat": {"moment_of_the_cell_muB": 2.0, "highest_filled_and_lowest_empty_level_on_the_mesh_from_the_vacuum_eV": [-4.35, -4.13]}, "heaped": {"moment_of_the_cell_muB": 0.0, "highest_filled_and_lowest_empty_level_on_the_mesh_from_the_vacuum_eV": [-4.36, -3.26]}, "clean slab": {"band_edges_from_the_vacuum_on_a_3x3_mesh_through_Gamma_eV": [-4.23, -2.56]}, "D3's_part_of_heaped_less_flat_which_can_jump_with_coordination_eV": 0.18}, "lone_adatom": {"binding_against_the_free_atom_eV": {"r²SCAN+rVV10": 0.14, "PBEsol": 0.05, "rev-vdW-DF2": 0.15, "HSE06+D3(BJ)": 0.21}, "in_r²SCAN+rVV10": {"each_atom's_nearest_in_the_slab_ang": ["H 3.42"], "heights_over_the_clean_slab's_highest_atom_but_H_ang": [3.44], "largest_move_of_a_slab_atom_but_H_ang": 0.01, "bader_charge_e": 0.02, "atoms'_Hirshfeld_moments_muB": [2.9], "moment_of_the_cell_muB": 3.0, "highest_filled_and_lowest_empty_level_on_the_mesh_from_the_vacuum_eV": [-4.03, -3.01]}}, "free_atom's_unpaired_electrons": {"r²SCAN+rVV10": 3.0, "PBEsol": 3.0, "rev-vdW-DF2": 3.0, "HSE06+D3(BJ)": 3.0}, "clean_slab_in_r²SCAN+rVV10": {"band_edges_from_the_vacuum_on_a_3x3_mesh_through_Gamma_eV": [-3.96, -2.72]}, "other_runs": "Those of the lone adatom, the clean slab and the other references are in this pair's record of two atoms, and each smaller cluster's in its own.", "notes_on_the_results": {"doubts": ["The lone adatom is only metastable. A separate search found one that stretches or opens a bond of the surface, and is more strongly bound by 0.36 eV in PBEsol (88% of its binding) and 0.18 eV in rev-vdW-DF2 (55% of its binding)."]}, "run_times": ["relaxations with a learned potential, and not DFT, 5 runs (105 atoms): 1 to 27 s each on one shared H100.", "search for a cluster's structures on the learned potential PET-MAD-S v1.6.0 (105 atoms): 1,210 s on 8 vCPUs (AMD EPYC).", "search for a cluster's structures on the learned potential PET-OMat-S v1.0.0 (105 atoms): 1,074 s on 8 vCPUs (AMD EPYC).", "r²SCAN+rVV10 points of a first look at a cluster, in the DFT code, 10 runs (105 atoms): 70 to 284 s each on 8 vCPUs (AMD EPYC, AMD EPYC 9755).", "r²SCAN+rVV10 points of a first look at a cluster (first steps chosen on PET-MAD-S v1.6.0, corrected to them), in the DFT code, 7 runs (105 atoms): 83 to 223 s each on 8 vCPUs (AMD EPYC, AMD EPYC 9755, Intel Xeon).", "r²SCAN+rVV10 points of a first look at a cluster (first steps chosen on PET-OMat-S v1.0.0, corrected to them), in the DFT code, 3 runs (105 atoms): 88 to 174 s each on 8 vCPUs (AMD EPYC, AMD EPYC 9755).", "r²SCAN+rVV10 points that relax a cluster, in the DFT code, 3 runs (105 atoms): 31 to 62 s each on 8 vCPUs (AMD EPYC, Intel Xeon).", "r²SCAN+rVV10 points that relax a cluster (first steps chosen on PET-OMat-S v1.0.0, corrected to them), in the DFT code, 2 runs (105 atoms): 39 to 175 s each on 8 vCPUs (AMD EPYC, Intel Xeon).", "r²SCAN+rVV10 points that relax a cluster, with the search for lower states, in the DFT code, 2 runs (105 atoms): 841 to 1,964 s each on 16 vCPUs (Intel Xeon).", "r²SCAN+rVV10 points that relax a cluster, with the search for lower states (first steps chosen on PET-MAD-S v1.6.0, corrected to them), in the DFT code, 2 runs (105 atoms): 133 to 358 s each on 16 vCPUs (AMD EPYC, Intel Xeon).", "PBEsol points that relax a cluster, with the search for lower states, in the DFT code (105 atoms): 359 s on 16 vCPUs (Intel Xeon).", "rev-vdW-DF2 points that relax a cluster, with the search for lower states, in the DFT code (105 atoms): 263 s on 16 vCPUs (AMD EPYC).", "HSE06+D3(BJ) single point of a cluster on its slab, with the search for lower states, in the DFT code, 2 runs (105 atoms): 494 to 633 s each on 32 vCPUs (AMD EPYC).", "r²SCAN+rVV10 single points of a cluster lifted off its slab, with the search for lower states, in the DFT code, 2 runs (6 atoms): 203 to 257 s each on 8 vCPUs (Intel Xeon).", "PBEsol points that relax a cluster, with the search for lower states (first steps chosen on PET-MAD-S v1.6.0, corrected to them), in the DFT code (105 atoms): 123 s on 16 vCPUs (AMD EPYC).", "rev-vdW-DF2 points that relax a cluster, with the search for lower states (first steps chosen on PET-MAD-S v1.6.0, corrected to them), in the DFT code (105 atoms): 146 s on 16 vCPUs (AMD EPYC)."]}